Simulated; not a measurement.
{"material": "P2₁/m ZrS₃(001) on R-3m NaErS₂(10-14)", "family": "junctions of semiconductors and insulators", "design": {"substrate": "NaErS2", "film": "ZrS3", "fit": 1}, "method": "One abrupt interface between two stoichiometric slabs in vacuum, at 0 K, with the film strained to the substrate. Indices are on the axes of each space group's standard setting. Each crystal was relaxed beforehand in r²SCAN+rVV10 in VASP. The learned potential PET-MAD ranked its faces and endings, and with D3 chose the arrangement, and but for magnetic metals and some other magnets set the film's thinning and inner displacements and each slab's far face, which DFT holds as they are. r²SCAN+rVV10 in our DFT code (PAW, 480 eV, dipole correction) relaxed up to 6 Å on each side of the interface, and the same atoms of each slab alone, for up to three pairs of endings. The values are those of the pair with the highest work of separation less the cost of its two cuts, which is the potential's less what the bare slabs gain in DFT. Band edges are those of the unstrained bulk crystals in HSE06, plus any spin–orbit shift from r²SCAN in VASP, lined up by the atoms' potentials in each slab's middle, and followed to the interface along any field there.", "check_against_measurements": {"summary": "The valence offsets were compared with published measurements on 103 pairs, whatever face was measured, and the conduction offsets on 40, many of them derived from measured gaps. They were 0.91 and 0.93 eV off (root mean square). Half of the valence offsets were within 0.38 eV, but 19 missed by over 1 eV, and the worst by 3.9 eV. Sorted afterwards, those with a face that is said to be made neutral by a partly filled plane, or with a warning of a field, did no better than predicting no change, and those with a gap of over 6 eV were about 1.2 eV off. The work and the dipole are unchecked. About a fifth of the library was added after this comparison: most of its magnets, ordered alloys and semimetals, every crystal of over 24 atoms, and those with Pr, Nd or a noble gas.", "properties": {"valence offset": {"bar": "missed, with a mean error in a change of 0.92 eV, against a bar of 0.35 and 1.76 for predicting no change", "least_change_taken_as_resolved": "0.95 eV"}, "conduction offset": {"bar": "missed, with a mean error in a change of 0.70 eV, against a bar of 0.35 and 1.42 for predicting no change", "least_change_taken_as_resolved": "0.95 eV"}}}, "known_limit": "Where our DFT code holds a lanthanide's 4f shell in the core, it uses pslibrary's PAW files with an added f projector. That projector was set by agreement with VASP, so a repeat in VASP isn't wholly independent.", "warnings": ["The 4f electrons of Er are held in the core, as for a trivalent atom, by pslibrary's PAW files with an added f projector that was set by agreement with VASP.", "Nothing tests how far the two crystals would react in time, or whether this interface could be grown. Other faces, endings or oxygen contents can give very different values."], "substrate": {"formula": "NaErS2", "space_group": "R-3m", "lattice_lengths_A": [3.914, 3.914, 19.637], "face": "(10-14)", "cells_in_the_ending": 1, "outer_planes_before_relaxing": "NaErS₂, NaErS₂ at 2.9 Å", "on_the_relaxed_bare_face": "each element's outermost atom lies at a depth of 0.0 Å for S, 0.1 Å for Na and 0.3 Å for Er", "hse06_gap_eV": 3.14, "r2scan_rvv10_gap_without_spin_orbit_coupling_eV": 2.64, "spin_orbit_coupling_included": true, "bare_ionisation_energy_eV": 5.76, "bare_electron_affinity_eV": 2.62}, "film": {"formula": "ZrS3", "space_group": "P2_1/m", "lattice_lengths_A": [5.143, 3.637, 9.022], "face": "(001)", "cells_in_the_ending": 1, "outer_planes_before_relaxing": "S₂, Zr at 1.6 Å, S at 2.5 Å", "on_the_relaxed_bare_face": "each element's outermost atom lies at a depth of 0.0 Å for S and 1.6 Å for Zr", "note": "The lattice lengths are the unstrained crystal's, and the bare levels the strained film's.", "hse06_gap_eV": 1.97, "r2scan_rvv10_gap_without_spin_orbit_coupling_eV": 1.43, "spin_orbit_coupling_included": true, "bare_ionisation_energy_eV": 6.54, "bare_electron_affinity_eV": 4.57}, "fit": "5 cells of ZrS₃(001) on 3 of NaErS₂(10-14), with [120] along [3-2-1-1], in 93.4 Å² and 204 atoms; the film is strained by +3.5% and −3.5% in the plane and +0.5% along its normal", "values": {"valence_offset_eV": -0.94, "conduction_offset_eV": -2.11, "work_of_separation_J_per_m2": 0.33, "shortest_distance_across_A": 3.2, "interface_dipole_eV": -0.16, "alignment": "staggered (type II), with the lower conduction edge in ZrS₃ and the higher valence edge in NaErS₂"}, "standard_errors": {}, "definitions": {"valence_offset_eV": "The film's valence edge less the substrate's.", "conduction_offset_eV": "The film's conduction edge less the substrate's.", "work_of_separation_J_per_m2": "The energy to part the interface into two relaxed slabs, with the film still strained.", "shortest_distance_across_A": "The shortest distance between an atom of the substrate and one of the film.", "interface_dipole_eV": "How far joining raises the film's levels against the substrate's, from where a common vacuum level puts them."}, "search": ["the learned potential PET-MAD, with D3's dispersion, relaxed 32 placings, and has a work of separation of 0.40 J/m² for this one", "NaErS₂ ends, before relaxing and in one cell of its face, in NaErS₂, NaErS₂ at 2.9 Å", "ZrS₃ ends, before relaxing and in one cell of its face, in S₂, Zr at 1.6 Å, S at 2.5 Å", "the potential has no spin, and was given Y in place of Er"], "other_endings": [], "bonding": "shortest distance across 3.20 Å (S–Er, the film's atom first); contacts within 1.17 times their covalent radii and 0.7 Å of both atoms' shortest: S–Er 2.1 per nm² at 3.20 Å", "structure": {"cell_A": [[3.914, 7.954, 0.0], [-7.828, 7.954, 0.0], [0.0, 0.0, 57.6]], "symbols": "S Na Er S S Na Er S S Na Er S S Na Er S S Na Er S S Na Er S S Na Er S S Na Er S S Na Er S S Na Er S S Na Er S S Na Er S S Na Er S S Na Er S S Na Er S S Na Er S S Na Er S S Na Er S S Na Er S S Na Er S S Na Er S S S Zr S S Zr S S S S Zr S S Zr S S S S Zr S S Zr S S S S Zr S S Zr S S S S Zr S S Zr S S S S Zr S S Zr S S S S Zr S S Zr S S S S Zr S S Zr S S S S Zr S S Zr S S S S Zr S S Zr S S S S Zr S S Zr S S S S Zr S S Zr S S S S Zr S S Zr S S S S Zr S S Zr S S S S Zr S S Zr S S", "substrate_atoms": 84, "positions_from_the_learned_potential_A": [[-5.87, 6.4, 6.7], [-3.91, 12.28, 6.83], [-3.91, 8.18, 7.0], [-1.96, 10.11, 6.91], [-3.91, 8.34, 9.64], [-5.87, 6.24, 9.64], [-1.96, 10.26, 9.64], [-3.91, 12.14, 9.74], [-1.96, 10.31, 12.41], [-3.91, 8.21, 12.49], [-3.91, 12.18, 12.49], [-5.87, 6.1, 12.57], [-3.91, 12.23, 15.2], [-1.96, 10.13, 15.28], [-5.87, 6.15, 15.28], [-3.91, 8.03, 15.36], [-5.87, 6.21, 17.99], [-3.91, 12.06, 18.07], [-3.91, 8.08, 18.07], [-1.96, 9.95, 18.15], [-3.91, 8.11, 20.8], [-5.87, 6.04, 20.93], [-1.96, 10.0, 20.94], [-3.91, 11.9, 20.95], [-1.94, 10.11, 23.65], [-3.92, 7.94, 23.75], [-3.92, 12.04, 23.67], [-1.98, 13.83, 23.73], [1.96, 6.4, 6.7], [0.0, 4.33, 6.83], [0.0, 0.22, 7.0], [-5.87, 10.11, 6.91], [0.0, 0.38, 9.64], [1.96, 6.24, 9.64], [-5.87, 10.26, 9.64], [-0.0, 4.18, 9.74], [-5.87, 10.31, 12.41], [0.0, 0.25, 12.49], [0.0, 4.23, 12.49], [1.96, 6.1, 12.57], [0.0, 4.28, 15.2], [-5.87, 10.13, 15.28], [1.96, 6.15, 15.28], [0.0, 0.07, 15.36], [1.96, 6.21, 17.99], [0.0, 4.1, 18.07], [0.0, 0.13, 18.07], [-5.87, 9.95, 18.15], [0.0, 0.16, 20.8], [1.96, 6.04, 20.95], [-5.87, 10.0, 20.93], [0.0, 3.95, 20.95], [-5.86, 10.1, 23.63], [3.91, 7.94, 23.76], [0.0, 4.08, 23.67], [1.94, 5.88, 23.78], [-1.95, 6.4, 6.7], [-3.91, 4.33, 6.83], [0.0, 8.18, 7.0], [-1.96, 2.15, 6.91], [0.0, 8.34, 9.64], [-1.96, 6.24, 9.64], [-1.96, 2.31, 9.64], [-3.91, 4.18, 9.74], [-1.96, 2.35, 12.41], [0.0, 8.21, 12.49], [-3.91, 4.23, 12.49], [-1.96, 6.1, 12.57], [-3.91, 4.28, 15.2], [-1.96, 2.18, 15.28], [-1.96, 6.15, 15.28], [0.0, 8.03, 15.36], [-1.96, 6.21, 17.99], [-3.91, 4.1, 18.07], [0.0, 8.08, 18.07], [-1.96, 2.0, 18.15], [0.0, 8.12, 20.8], [-1.96, 6.04, 20.95], [-1.95, 2.05, 20.93], [0.0, 11.9, 20.96], [-1.95, 2.15, 23.61], [0.0, 7.94, 23.77], [-3.92, 4.09, 23.66], [-1.97, 5.86, 23.8], [-0.54, 9.37, 50.9], [-1.95, 12.3, 50.89], [-4.77, 6.06, 49.28], [-3.59, 3.68, 48.43], [-2.42, 13.22, 47.4], [-1.24, 10.84, 46.55], [-4.07, 4.61, 44.95], [0.78, 10.72, 44.93], [-2.36, 13.06, 41.9], [-1.42, 11.21, 41.87], [-4.24, 4.99, 40.28], [0.85, 10.55, 39.44], [-1.89, 12.14, 38.39], [-0.71, 9.75, 37.55], [0.38, 11.49, 35.96], [-4.95, 6.46, 35.93], [-1.82, 11.98, 32.91], [-0.89, 10.13, 32.88], [-3.71, 3.91, 31.29], [-4.89, 6.29, 30.44], [-1.37, 11.06, 29.39], [-2.51, 13.43, 28.56], [0.86, 10.44, 26.98], [-4.38, 5.34, 26.95], [1.81, 4.6, 50.9], [0.4, 7.52, 50.89], [1.5, 9.24, 49.28], [2.67, 6.86, 48.43], [-0.07, 8.45, 47.4], [1.1, 6.06, 46.55], [2.19, 7.8, 44.95], [-4.7, 13.9, 44.93], [-0.01, 8.28, 41.9], [0.93, 6.44, 41.87], [2.02, 8.17, 40.28], [-4.63, 13.73, 39.44], [0.46, 7.37, 38.39], [1.64, 4.98, 37.55], [2.73, 6.71, 35.96], [1.31, 9.64, 35.93], [0.52, 7.2, 32.91], [1.46, 5.36, 32.88], [2.55, 7.09, 31.29], [1.39, 9.47, 30.45], [0.99, 6.29, 29.39], [-0.2, 8.69, 28.58], [-4.58, 13.67, 27.06], [1.82, 8.6, 26.91], [-3.67, 7.78, 50.9], [-5.08, 10.71, 50.89], [-3.98, 12.43, 49.28], [-2.81, 10.04, 48.43], [-5.55, 11.63, 47.4], [-4.38, 9.25, 46.55], [-3.28, 10.98, 44.95], [-2.35, 9.13, 44.93], [-5.49, 11.47, 41.9], [-4.55, 9.62, 41.87], [-3.46, 11.35, 40.28], [-2.28, 8.96, 39.44], [-5.02, 10.55, 38.39], [-3.84, 8.16, 37.55], [-2.75, 9.9, 35.96], [-4.17, 12.82, 35.93], [-4.95, 10.38, 32.91], [-4.02, 8.54, 32.88], [-2.92, 10.27, 31.29], [-4.09, 12.64, 30.43], [-4.49, 9.48, 29.39], [-5.67, 11.86, 28.55], [-2.24, 8.79, 26.97], [-3.69, 11.8, 26.78], [-1.32, 3.01, 50.9], [-2.73, 5.93, 50.89], [-1.64, 7.65, 49.28], [-0.46, 5.27, 48.43], [-3.2, 6.86, 47.4], [-2.03, 4.47, 46.55], [-0.94, 6.21, 44.95], [-0.0, 4.36, 44.93], [-3.14, 6.69, 41.9], [-2.2, 4.85, 41.87], [-1.11, 6.58, 40.28], [0.07, 4.19, 39.44], [-2.67, 5.78, 38.39], [-1.5, 3.39, 37.55], [-0.4, 5.12, 35.96], [-1.82, 8.05, 35.93], [-2.61, 5.61, 32.91], [-1.67, 3.76, 32.88], [-0.58, 5.5, 31.29], [-1.75, 7.88, 30.46], [-2.14, 4.7, 29.4], [-3.3, 7.07, 28.57], [0.16, 3.96, 26.8], [-1.24, 6.96, 26.99], [-2.89, 14.14, 50.9], [-0.38, 1.16, 50.89], [0.71, 2.88, 49.28], [-5.94, 8.45, 48.43], [-0.85, 2.09, 47.4], [-7.51, 7.65, 46.55], [-6.42, 9.39, 44.95], [-5.48, 7.54, 44.93], [-0.79, 1.92, 41.9], [-7.68, 8.03, 41.87], [-6.59, 9.76, 40.28], [-5.41, 7.37, 39.44], [-0.32, 1.01, 38.39], [-3.06, 14.53, 37.55], [-5.88, 8.31, 35.96], [0.53, 3.27, 35.93], [-0.26, 0.84, 32.91], [-3.24, 14.9, 32.88], [-6.06, 8.68, 31.29], [0.59, 3.12, 30.43], [-7.62, 7.88, 29.4], [-0.99, 2.33, 28.56], [-5.32, 7.19, 26.95], [-6.76, 10.06, 27.05]], "relaxed_positions_A": [[-5.87, 6.4, 6.7], [-3.91, 12.28, 6.83], [-3.91, 8.18, 7.0], [-1.96, 10.11, 6.91], [-3.91, 8.34, 9.64], [-5.87, 6.24, 9.64], [-1.96, 10.26, 9.64], [-3.91, 12.14, 9.74], [-1.96, 10.31, 12.41], [-3.91, 8.21, 12.49], [-3.91, 12.18, 12.49], [-5.87, 6.1, 12.57], [-3.91, 12.23, 15.2], [-1.96, 10.13, 15.28], [-5.87, 6.15, 15.28], [-3.91, 8.03, 15.36], [-5.87, 6.21, 17.99], [-3.91, 12.06, 18.07], [-3.91, 8.08, 18.07], [-1.96, 9.95, 18.15], [-3.91, 8.13, 20.79], [-5.87, 6.04, 20.89], [-1.95, 9.98, 20.88], [-3.91, 11.87, 20.92], [-1.94, 10.11, 23.6], [-3.92, 7.93, 23.68], [-3.91, 12.0, 23.55], [-1.97, 13.78, 23.73], [1.96, 6.4, 6.7], [0.0, 4.33, 6.83], [0.0, 0.22, 7.0], [-5.87, 10.11, 6.91], [0.0, 0.38, 9.64], [1.96, 6.24, 9.64], [-5.87, 10.26, 9.64], [-0.0, 4.18, 9.74], [-5.87, 10.31, 12.41], [0.0, 0.25, 12.49], [0.0, 4.23, 12.49], [1.96, 6.1, 12.57], [0.0, 4.28, 15.2], [-5.87, 10.13, 15.28], [1.96, 6.15, 15.28], [0.0, 0.07, 15.36], [1.96, 6.21, 17.99], [0.0, 4.1, 18.07], [0.0, 0.13, 18.07], [-5.87, 9.95, 18.15], [0.0, 0.18, 20.78], [1.96, 6.04, 20.9], [-5.87, 9.99, 20.88], [0.0, 3.93, 20.92], [-5.87, 10.1, 23.6], [3.91, 7.93, 23.68], [0.0, 4.07, 23.56], [1.96, 5.82, 23.78], [-1.95, 6.4, 6.7], [-3.91, 4.33, 6.83], [0.0, 8.18, 7.0], [-1.96, 2.15, 6.91], [0.0, 8.34, 9.64], [-1.96, 6.24, 9.64], [-1.96, 2.31, 9.64], [-3.91, 4.18, 9.74], [-1.96, 2.35, 12.41], [0.0, 8.21, 12.49], [-3.91, 4.23, 12.49], [-1.96, 6.1, 12.57], [-3.91, 4.28, 15.2], [-1.96, 2.18, 15.28], [-1.96, 6.15, 15.28], [0.0, 8.03, 15.36], [-1.96, 6.21, 17.99], [-3.91, 4.1, 18.07], [0.0, 8.08, 18.07], [-1.96, 2.0, 18.15], [0.0, 8.13, 20.79], [-1.95, 6.04, 20.9], [-1.95, 2.03, 20.88], [0.0, 11.88, 20.92], [-1.94, 2.16, 23.58], [0.01, 7.92, 23.67], [-3.91, 4.06, 23.54], [-1.97, 5.83, 23.79], [-0.55, 9.37, 50.83], [-1.96, 12.3, 50.83], [-4.78, 6.06, 49.22], [-3.6, 3.67, 48.37], [-2.43, 13.22, 47.34], [-1.26, 10.84, 46.49], [-4.08, 4.61, 44.89], [0.77, 10.72, 44.86], [-2.37, 13.06, 41.84], [-1.43, 11.21, 41.81], [-4.25, 4.99, 40.22], [0.84, 10.55, 39.38], [-1.9, 12.14, 38.33], [-0.72, 9.75, 37.49], [0.37, 11.49, 35.9], [-4.96, 6.46, 35.87], [-1.83, 11.98, 32.85], [-0.9, 10.13, 32.82], [-3.72, 3.91, 31.23], [-4.9, 6.29, 30.41], [-1.38, 11.06, 29.33], [-2.52, 13.44, 28.5], [0.87, 10.43, 26.94], [-4.4, 5.34, 26.91], [1.8, 4.6, 50.83], [0.39, 7.52, 50.83], [1.48, 9.24, 49.22], [2.66, 6.86, 48.37], [-0.08, 8.45, 47.34], [1.09, 6.06, 46.49], [2.18, 7.8, 44.89], [-4.71, 13.9, 44.86], [-0.02, 8.28, 41.84], [0.92, 6.44, 41.81], [2.01, 8.17, 40.22], [-4.64, 13.73, 39.38], [0.45, 7.37, 38.33], [1.63, 4.98, 37.49], [2.72, 6.71, 35.9], [1.3, 9.64, 35.87], [0.51, 7.2, 32.85], [1.45, 5.36, 32.82], [2.54, 7.09, 31.23], [1.38, 9.47, 30.4], [0.97, 6.29, 29.34], [-0.21, 8.69, 28.52], [-4.6, 13.67, 27.02], [1.81, 8.59, 26.86], [-3.68, 7.78, 50.83], [-5.09, 10.7, 50.83], [-3.99, 12.43, 49.22], [-2.82, 10.04, 48.37], [-5.56, 11.63, 47.34], [-4.39, 9.25, 46.49], [-3.3, 10.98, 44.89], [-2.36, 9.13, 44.86], [-5.5, 11.47, 41.84], [-4.56, 9.62, 41.81], [-3.47, 11.35, 40.22], [-2.29, 8.96, 39.38], [-5.03, 10.55, 38.33], [-3.85, 8.16, 37.49], [-2.76, 9.9, 35.9], [-4.18, 12.82, 35.87], [-4.97, 10.38, 32.85], [-4.03, 8.54, 32.82], [-2.94, 10.27, 31.23], [-4.11, 12.64, 30.39], [-4.5, 9.48, 29.33], [-5.68, 11.86, 28.49], [-2.24, 8.78, 26.91], [-3.7, 11.82, 26.74], [-1.33, 3.01, 50.83], [-2.74, 5.93, 50.83], [-1.65, 7.65, 49.22], [-0.47, 5.27, 48.37], [-3.21, 6.86, 47.34], [-2.04, 4.47, 46.49], [-0.95, 6.2, 44.89], [-0.01, 4.36, 44.86], [-3.15, 6.69, 41.84], [-2.21, 4.85, 41.81], [-1.12, 6.58, 40.22], [0.06, 4.19, 39.38], [-2.68, 5.78, 38.33], [-1.51, 3.39, 37.49], [-0.41, 5.12, 35.9], [-1.83, 8.05, 35.87], [-2.62, 5.61, 32.85], [-1.68, 3.76, 32.82], [-0.59, 5.5, 31.23], [-1.76, 7.88, 30.42], [-2.15, 4.7, 29.34], [-3.31, 7.07, 28.52], [0.16, 3.95, 26.75], [-1.26, 6.94, 26.96], [-2.9, 14.14, 50.83], [-0.39, 1.16, 50.83], [0.7, 2.88, 49.22], [-5.95, 8.45, 48.37], [-0.86, 2.09, 47.34], [-7.52, 7.65, 46.49], [-6.43, 9.39, 44.89], [-5.49, 7.54, 44.86], [-0.8, 1.92, 41.84], [-7.69, 8.03, 41.81], [-6.6, 9.76, 40.22], [-5.42, 7.37, 39.38], [-0.33, 1.01, 38.33], [-3.07, 14.53, 37.49], [-5.89, 8.3, 35.9], [0.52, 3.27, 35.87], [-0.27, 0.84, 32.85], [-3.25, 14.9, 32.82], [-6.07, 8.68, 31.23], [0.58, 3.12, 30.39], [-7.63, 7.88, 29.34], [-1.0, 2.32, 28.5], [-5.34, 7.18, 26.89], [-6.75, 10.06, 27.0]], "largest_force_eV_per_A": 0.019}, "run_times": ["structure search with the learned potential PET-MAD and D3 (204 atoms): 402 s on 16 vCPUs (AMD EPYC).", "r²SCAN+rVV10 potentials and edges of a bulk crystal in our DFT code, 2 runs (4 to 8 atoms): 5 to 8 s each on 16 vCPUs (AMD EPYC).", "HSE06 band edges of a bulk crystal in our DFT code (4 atoms): 14 s on 16 vCPUs (AMD EPYC).", "HSE06 band edges of a bulk crystal in our DFT code (8 atoms): 9 s on 16 vCPUs (AMD EPYC).", "r²SCAN+rVV10 relaxation of a slab in our DFT code, 3 runs (84 to 204 atoms): 94 to 588 s each on 16 vCPUs (Intel Xeon).", "r²SCAN+rVV10 single point of a slab in our DFT code, 3 runs (84 to 204 atoms): 37 to 526 s each on 16 vCPUs (AMD EPYC, Intel Xeon)."]}